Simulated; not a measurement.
{"reaction": "MoBr4 + HCl → MoBr3Cl + HBr", "what": "Protolysis in the gas: the Cl of HCl takes the place of Br on Mo, and that leaves with its H.", "about": "One reaction of two uncharged molecules in the gas. The first is a precursor for atomic layer or chemical vapour deposition, a fragment of one or the product of its earlier exchanges, and the other a co-reactant, etchant, by-product or radical that it may meet. Such reactions run where doses overlap, and are only analogues of those on a surface. The reaction was listed by rule, so the same pair may react faster in another way, and its molecules may never have been made. Each is taken as a monomer, though some, such as BH3 and many of Al's, dimerise. Formulas show which atoms are joined, and no multiple bonds.", "method": {"program": "PySCF 2.15.1, in Gaussian basis sets with density fitting. Elements beyond Kr have scalar-relativistic core potentials, and lighter ones no relativity.", "search": "The learned potential OrbMol-v2 searched each molecule's shapes, conformers and spins. It sought the path from random guesses with the bonds half made, and by drawing the free molecules together, and followed each saddle down on both sides. Isomers of one complex are taken to interconvert freely.", "structures": "The lowest few forms of each molecule and the lowest path's saddles were relaxed in ωB97X-D3(BJ), in def2-TZVP with def2-SVP on C and H. So were that path's intermediates, and the reactants' complex and the deepest one where the potential binds them by over 34 kJ/mol, in one whole spin. That functional also gave the harmonic vibrations (by finite differences), the dipoles, the Mayer bond orders and the Hirshfeld charges, whose free atoms are spherical, spin-restricted Hartree–Fock ones.", "energies": "Single points on those structures in def2-TZVPD, with no counterpoise correction. ωB97M-V is the main method, and each molecule has the spin that is lowest in it. Open shells are unrestricted, and so is a singlet saddle, pair's complex or molecule with a partly filled d shell, where ωB97X-D3(BJ) finds that lower. Those states were tested for stability only in that functional, from which the others start. The d⁰ molecules of Cr, Ru and Os were tested too, unless a doubt says otherwise, but are taken as open shells only where all four functionals prefer that by 8 kJ/mol or more, since exact exchange favours it. Other singlet molecules are restricted and untested. r²SCAN has no exact exchange, and usually puts barriers too low. Spin–orbit coupling is left out, but for the levels of free O, OH and halogen atoms, which are from separate first-order PBE0 runs in our DFT code.", "CCSD(T)": "On restricted Hartree–Fock orbitals with a frozen core, in def2-TZVPP, plus MP2's change on going to def2-QZVPP. It isn't extrapolated to a complete basis. Transition metals' outer s and p shells, and the d shells of Ga to Br and In to I, are correlated in these valence bases with no counterpoise correction, which overbinds their saddles and complexes (by up to 26 kJ/mol, or 39%, in a few tests in MP2).", "thermal_terms": "Ideal gases at 1 bar, of rigid rotors with unscaled harmonic vibrations, each in one conformer. The entropy of modes under about 100 cm⁻¹ is damped by Grimme's formula. All the methods share these terms.", "rates": "Transition-state theory from the free reactants over each saddle, with Eckart's tunnelling. That is in series with their meeting, as hard spheres 5 Å across, and with the products' parting, by detailed balance with such a meeting (or for a single product, with its falling apart at kT/h). They're forward rates, in the limit of high pressure, with any complex in a steady state. An error of 10 kJ/mol changes one eightfold at 300 °C. The shared entropies' error can be tenfold too, and isn't in the spread."}, "known_errors": ["Against measurements on small molecules, ωB97M-V missed three of our five marks. Its reaction enthalpies are off by 7 kJ/mol on average (8%) in 27 cases with no transition metal, which passed, and by 20 (24%) in 14 with one, which missed. Its 16 rates of abstraction are off threefold on average, which passed. Its 12 other rates are off twentyfold, and their changes between like cases by 106%, which missed. The worst are its only two of transition metals: Ti(NMe2)4 with NH3 is ten million times too slow, for no known reason, and Fe(CO)4 with H2, which changes spin, 20,000 times too fast. Its 20 activation energies are off by 7 kJ/mol (42%), which missed. In that order CCSD(T), which lacks that Ti case, is off by 6%, 16%, elevenfold, eightfold and 21%. Four more cases have no calculated rate. Nearly all the rates are of silanes and germanes, and none is of Mo, W, Ru, Rh or Ir, nor of an exchange between centres, a silylation, an addition to an oxo or a transfer of O.", "In 47 random cases with a rate, most of them small, a separate search from other random starts gave one over ten times higher in 1 (2%), by 300,000 times, and over ten times lower in 2.", "DFT refines only the potential's lowest saddle for a stage, unless that fails. "], "molecules": {"MoBr4": {"spin": "triplet", "other_spins_over_it_kJ_mol": {"singlet, as one determinant that mixes spins (⟨S²⟩ is 1.00 in ωB97M-V), so the pure spin's gap can be twice this": {"ωB97M-V": 33.7, "PW6B95-D3(BJ)": 31.6, "PBE0-D3(BJ)": 34.6, "r²SCAN-D4": 41.5}}, "reacting_bonds": ["Mo–Br 2.36 Å, order 1.17"], "charges_e": ["Mo +0.49"], "dipole_D": 0.0, "symmetry_number": 12}, "HCl": {"spin": "singlet", "reacting_bonds": ["H–Cl 1.28 Å, order 0.99"], "dipole_D": 1.26, "symmetry_number": 1}, "MoBr3Cl": {"spin": "triplet", "other_spins_over_it_kJ_mol": {"singlet, as one determinant that mixes spins (⟨S²⟩ is 1.00 in ωB97M-V), so the pure spin's gap can be twice this": {"ωB97M-V": 33.8, "PW6B95-D3(BJ)": 31.8, "PBE0-D3(BJ)": 34.7, "r²SCAN-D4": 41.7}}, "reacting_bonds": ["Mo–Cl 2.22 Å, order 1.13"], "charges_e": ["Mo +0.52"], "dipole_D": 0.12, "symmetry_number": 3}, "HBr": {"spin": "singlet", "reacting_bonds": ["H–Br 1.42 Å, order 0.99"], "dipole_D": 0.95, "symmetry_number": 1}}, "reaction_enthalpy_at_298_K_kJ_mol": {"ωB97M-V": 5.7, "PW6B95-D3(BJ)": 8.5, "PBE0-D3(BJ)": 8.3, "r²SCAN-D4": 6.1, "CCSD(T)": 10.7, "range": "5.0 kJ/mol, of values near zero", "signs": "agree"}, "of_which_zero_point_kJ_mol": -0.7, "reaction_entropy_at_298_K_J_mol_K": 15.5, "ωB97M-V_reaction_free_energy_at_1_bar_kJ_mol": {"100 °C": -0.2, "200 °C": -2.0, "300 °C": -3.8, "400 °C": -5.6}, "paths": [{"whole_spin": "triplet", "tries": 216, "path": "The lowest found. A lower one may exist.", "stages": [{"saddle_between": "the reactants' complex and the products' complex, by descents in DFT", "imaginary_mode_cm-1": "189i", "enthalpy_over_the_free_reactants_at_298_K_kJ_mol": {"ωB97M-V": 57.8, "PW6B95-D3(BJ)": 57.5, "PBE0-D3(BJ)": 54.5, "r²SCAN-D4": 57.9, "CCSD(T)": 56.8, "range": "3.4 kJ/mol, 6% of their mean size", "signs": "agree"}, "of_which_zero_point_kJ_mol": 4.3, "entropy_at_298_K_J_mol_K": -128.0, "parting": ["Mo–Br 2.52 Å, order 0.89", "H–Cl 1.32 Å, order 0.85"], "forming": ["Mo–Cl 2.52 Å, order 0.53", "H–Br 2.30 Å, order 0.10"], "charge_on_the_first_reactants_atoms_e": -0.2, "spin_on_them": 1.98, "structure_Å": "Mo 0.00 0.00 0.00; Br 0.12 -1.62 1.71; Br 0.18 1.89 1.65; Br -2.25 0.38 -0.51; Br 0.65 -1.54 -1.78; Cl 1.38 1.64 -1.32; H 1.24 2.46 -0.30"}]}], "rates": {"°C": [100, 200, 300, 400], "log10_rate_constant_cm3_per_molecule_and_s": {"ωB97M-V": [-21.1, -19.2, -17.9, -17.0], "PW6B95-D3(BJ)": [-21.1, -19.2, -17.9, -17.0], "PBE0-D3(BJ)": [-20.7, -18.9, -17.6, -16.7], "r²SCAN-D4": [-21.2, -19.2, -17.9, -17.0], "CCSD(T)": [-21.0, -19.1, -17.8, -16.9], "range": [0.5, 0.3, 0.3, 0.3]}, "ωB97M-V_log10_chance_per_collision": [-11.7, -9.9, -8.6, -7.7], "ωB97M-V_limited_at_300_°C_by": "a saddle", "ωB97M-V_tunnelling_factor_at_the_highest_saddle": [1.0, 1.0, 1.0, 1.0]}, "doubts": ["Some of these results are doubtful; see the notes after them."], "notes_on_the_results": {"doubts": ["On the potential the triplet saddle's descent towards the reactants stops in a strained form, about 53 kJ/mol over them. The way between the two wasn't sought, so the barrier may be higher."]}, "run_times": ["search over shapes, conformers and spins, with the learned potential OrbMol-v2, 4 runs (2 to 5 atoms): 10 to 17 s each on 4 vCPUs (AMD EPYC).", "ωB97X-D3(BJ) relaxations and vibrations, and single points in four functionals, in PySCF, 2 runs (5 atoms): 2,196 to 6,673 s each on 16 vCPUs (AMD EPYC, Intel Xeon).", "ωB97X-D3(BJ) relaxations and vibrations, and single points in four functionals, in PySCF, 2 runs (2 atoms): 8 to 10 s each on 4 vCPUs (AMD EPYC).", "search for a reaction's path, with the learned potential OrbMol-v2, 2 runs (7 atoms): 141 to 252 s each on 16 vCPUs (AMD EPYC).", "ωB97X-D3(BJ) saddle search and vibrations, and single points in four functionals, in PySCF (7 atoms): 10,353 s on 8 vCPUs (Intel Xeon).", "CCSD(T) in a triple-zeta basis, and MP2 in that and a quadruple-zeta one, in PySCF, 2 runs (5 to 7 atoms): 3,244 to 17,828 s each on 32 vCPUs (AMD EPYC, Intel Xeon).", "CCSD(T) in a triple-zeta basis, and MP2 in that and a quadruple-zeta one, in PySCF, 2 runs (2 atoms): 4 to 6 s each on 4 vCPUs (AMD EPYC).", "CCSD(T) in a triple-zeta basis, and MP2 in that and a quadruple-zeta one, in PySCF (5 atoms): 6,082 s on 16 vCPUs (Intel Xeon)."]}